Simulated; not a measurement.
{"formula": "Zr9Mo4Ir", "space_group": "P6_3/mmc", "property": "plasma frequency and Fermi velocity", "method": {"name": "r²SCAN", "program": "The DFT code and BoltzTraP2 26.3.1", "known_error": "In our tests on 28 metals, its plasma frequencies missed the measured ones by 13% in the median and were mostly too high, most of all in the magnets Fe and FeSn, at 1.7 and 2.6 times the measured."}, "notes": ["BoltzTraP2 interpolated the bands from 1547 irreducible k-points. The sums over the Fermi surface are at 300 K, without spin–orbit coupling. The plasma frequency is Drude's, unscreened. All electrons are taken to have one mean free path λ, which isn't calculated. Correlations that make electrons heavier are left out."], "structure": {"cell": {"a": 8.873, "c": 8.466}, "sites": [["Zr", "6h", 0.5427, 0.0854, 0.25], ["Zr", "12k", 0.1978, 0.3956, 0.0542], ["Mo", "2a", 0, 0, 0], ["Mo", "6h", 0.8909, 0.7818, 0.25], ["Ir", "2c", "1/3", "2/3", 0.25]], "relaxed_in": "r²SCAN", "starting_structure": "a guess, made by putting other elements into another crystal's structure, and relaxing or resizing it with learned potentials"}, "values": {"plasma_frequency_eV": 2.09, "rms_fermi_velocity_1e5_m_per_s": 2.0, "resistivity_times_mean_free_path_1e-16_ohm_m2": 24.7, "lowest_plasma_frequency_eV": 2.07, "highest_plasma_frequency_eV": 2.14, "resistivity_times_mean_free_path_along_best_axis_1e-16_ohm_m2": 24.7, "resistivity_times_mean_free_path_along_worst_axis_1e-16_ohm_m2": 24.7}, "ground_state": {"method": "r²SCAN", "program": "dft", "energy_above_hull_meV_per_atom": 19, "magnetic_order": "none"}, "notes_on_the_results": {"notes": ["The plasma frequency is 2.07 eV in the ab plane and 2.14 along c, with a root mean square of 2.09. On their own k-mesh, these sums have 0.87 states per eV and atom at the Fermi level."]}, "run_times": {"this_property": ["r²SCAN single point with band energies, 14 runs (28 atoms, 5×5×5 k-mesh): from 27 s (bands at 24 k-points) to 2.8 min (bands at 320 k-points) on 16 vCPUs (Intel Xeon), summing to 25 min.", "BoltzTraP2, band interpolation and Boltzmann transport, 6 runs (28 atoms, 18 bands): from 2 s (24 irreducible k-points) to 29 s (1,547 irreducible k-points) on 4 vCPUs (AMD EPYC), summing to 49 s.", "Together these used 6.7 vCPU-hours."]}}